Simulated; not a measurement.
{"property": "local vibrational modes of a defect", "host": "α-Al₂O₃", "formula": "Al2O3", "defect": "C on a site of Al paired with an interstitial O", "symbol": "C_Al–O_i", "charge": "-1", "space_group_of_the_host": "R-3c", "series": ["Local modes of C on a site of Al paired with another defect, in α-Al₂O₃", "Local modes of C_Al–O_i in α-Al₂O₃, by charge", "Local modes of C_Al–O_i(-1) across hosts"], "method": "Every value is calculated by DFT, and not measured, in the plane-wave PAW program VASP 6.6.1, and is in the meta-GGA r²SCAN unless it's under another method's name. The cell has 80 sites, on the lattice of r²SCAN in our DFT code, with one mean-value k-point, a cutoff of 500 eV and the PAW files Al, C_GW_new and O_GW_new. Its charge has a uniform background, and its forces no correction for that. Each run began with a rough one in PBEsol, from neutral atoms, whose mismatch in charge can set off a BRMIX warning there. The form and spin that it starts from were the lowest at this charge in HSE06, in a search of many sites, shapes and spins in our DFT code, on an earlier build, in which this charge is stable for some Fermi levels. That leaves out states whose carrier spreads into the host's bands. Such a search misses a lower form in about 4% of cases. r²SCAN relaxed that start, and moved each light atom (C#2 and O#1) by ±0.02 Å along three axes. The other force constants began as the perfect supercell's in r²SCAN, with guessed springs for new bonds. Those that a local mode needs were then calculated, by further moves along it, until at least 95% of it lay along calculated moves. That analysis is by our own code. To compare methods, the screened hybrid HSE06 and the GGAs PBEsol and RPBE were each set to relax the defect in that cell, and to move it there along the highest of those modes, up to three (only the highest of a degenerate set), allowing for a small change in their shape. All keep that one lattice. Each method's own would change its values. There is no dispersion term, spin–orbit coupling, temperature or zero-point expansion of the lattice.", "lab_check": "For modes of heavier atoms, r²SCAN passed a check against 45 measured lines in semiconductors, with none in an oxide. It found no mode for one. Its harmonic values of the rest were 2.0% off on average and 9% at worst, and its changes between defects in one host were 8% off, with the right sign in 269 of the 270 that were over 3%. HSE06 was about 2% off, and PBEsol and RPBE 3 to 4% too low. Over both H and heavier atoms, 45 isotope shifts were 4.6% off. Most of the measured lines were read in abstracts, reviews and tables, and no mode in a gap of the host's bands was among them.", "known_error": "In 95 defects in oxides, nitrides and other crystals with wide gaps, a cell of about twice this size changed local modes by 0.5% on average and 2.6% at most, but for one that relaxed otherwise. A 2×2×2 k-mesh changed those of about 120 defects by 0.2% on average and 3% at most. Harder PAW files at 950 eV changed 115 defects' modes by 0.5% on average and 7% at most. Moving every atom changed three defects' by at most 0.2%. A mode near a band's edge can count as local in one cell and not in another, and one can be missed if it's weakly localised, above all in a gap, or if it lies mostly on a displaced neighbour. Under 1,000 cm⁻¹ HSE06's values, which come from its forces, are now and then rough. ", "definitions": "A local mode here lies outside the perfect crystal's phonon bands (over 1% above their top, or in a gap and 2.5% clear of them), and has at least 30% of its kinetic energy on the light atoms and their neighbours. The defect's other atoms may have modes of their own, which are given apart, and only where they were calculated and lie over 2% above the bands. The point group is that of the atoms within about 3 Å of the defect, to 0.05 Å. Modes that it makes degenerate are given as one, at their mean, since the cell's shape and its k-points can split them, and can lower the point group too. Wavenumbers are harmonic unless they're called anharmonic, and are for each element's commonest isotope. Whether a mode shows in infrared absorption or Raman scattering isn't calculated. A light atom's force constants and own wavenumbers are with every other atom held, along its three principal axes, and aren't lines of a spectrum. Its quartiles are those of the wavenumbers among which its kinetic energy along that axis is shared once all atoms move. Inside the host's bands these are rough, since they rest mostly on the perfect crystal's force constants, and are no sharp lines. A small v is a vacancy.", "structure_in_r²SCAN": {"shape": "One O lies 0.67 Å from a 6-fold site of Al, with 1 C at 1.16 Å and 5 O at 2.09 to 2.54 Å. One C lies 0.86 Å from a 6-fold site of Al, with 3 O at 1.16 to 1.40 Å. Those two atoms are 1.16 Å apart.", "point_group": "C1", "atoms_Å": {"O#1": "0.000 0.000 0.000", "C#2": "0.950 -0.319 0.584", "O#3": "2.145 -0.031 0.045", "O#4": "0.993 -1.117 1.737"}, "largest_force_left_eV/Å": 0.006}, "electrons_in_r²SCAN": {"net_spin_μB": 0, "least_gap_within_one_spin_at_the_k_point_eV": 4.79, "energies_of_other_net_spins_above_it_unrelaxed_eV": {"2 μB": 4.44}}, "top_of_the_host's_phonon_bands_in_r²SCAN": "877 cm⁻¹, from the force constants of a perfect cell of 190 sites. Those lack the long-range field of the longest longitudinal optical waves, which may lie higher, or in a gap. Without that field a gap among the optical bands can also close, and a mode in it then isn't listed.", "local_modes": [{"r²SCAN_wavenumber_cm⁻¹": 2011, "degeneracy": 1, "lies": "129% above the host's phonon bands", "motion": "It's shared by O#1 and C#2.", "shares_of_its_kinetic_energy": {"C#2": 0.61, "O#1": 0.39}, "moves_for_a_longest_of_1": {"O#1": "-0.58 0.18 -0.33", "C#2": "0.86 -0.24 0.46"}, "changes_of_bonds_with_those_moves": {"O#1–C#2": 1.69, "C#2–O#3": -0.57, "C#2–O#4": -0.55}, "direction_of_C#2's_move": "63° from the c axis", "isotopes_in_r²SCAN": [{"change": "¹³C in place of ¹²C at C#2", "wavenumber_cm⁻¹": 1963, "shift_cm⁻¹": -47.5}, {"change": "¹⁸O in place of ¹⁶O at O#1", "wavenumber_cm⁻¹": 1967, "shift_cm⁻¹": -43.5}], "by_method_cm⁻¹": {"r²SCAN": 2011, "HSE06": 2061, "PBEsol": 1959, "RPBE": 1957}, "methods'_range_as_%_of_their_mean": 5.2}, {"r²SCAN_wavenumber_cm⁻¹": 1195, "degeneracy": 1, "lies": "36% above the host's phonon bands", "motion": "It mainly stretches O#3–C#2.", "shares_of_its_kinetic_energy": {"C#2": 0.55, "O#3": 0.34, "O#1": 0.04}, "moves_for_a_longest_of_1": {"O#1": "-0.18 0.10 -0.14", "C#2": "-0.66 -0.42 0.62", "O#3": "0.63 0.12 -0.24", "O#4": "0.08 0.06 -0.06"}, "changes_of_bonds_with_those_moves": {"O#1–C#2": 0.14, "C#2–O#3": 1.61, "C#2–O#4": -0.81}, "direction_of_C#2's_move": "51° from the c axis", "isotopes_in_r²SCAN": [{"change": "¹³C in place of ¹²C at C#2", "wavenumber_cm⁻¹": 1170, "shift_cm⁻¹": -25.1}, {"change": "¹⁸O in place of ¹⁶O at O#1", "wavenumber_cm⁻¹": 1192, "shift_cm⁻¹": -3.1}, {"change": "¹⁸O in place of ¹⁶O at O#3", "wavenumber_cm⁻¹": 1174, "shift_cm⁻¹": -21.5}], "by_method_cm⁻¹": {"r²SCAN": 1195, "HSE06": 1254, "PBEsol": 1171, "RPBE": 1166}, "methods'_range_as_%_of_their_mean": 7.3}, {"r²SCAN_wavenumber_cm⁻¹": 947, "degeneracy": 1, "lies": "8% above the host's phonon bands", "shares_of_its_kinetic_energy": {"O#4": 0.24, "O#3": 0.23, "C#2": 0.22, "O#1": 0.16}, "moves_for_a_longest_of_1": {"O#1": "-0.72 0.14 -0.08", "C#2": "-0.02 0.47 -0.88", "O#3": "0.89 0.01 -0.01", "O#4": "0.07 -0.48 0.76"}, "changes_of_bonds_with_those_moves": {"C#2–O#3": 0.37, "C#2–O#4": 1.9}, "direction_of_C#2's_move": "28° from the c axis", "isotopes_in_r²SCAN": [{"change": "¹³C in place of ¹²C at C#2", "wavenumber_cm⁻¹": 939, "shift_cm⁻¹": -8.5}, {"change": "¹⁸O in place of ¹⁶O at O#1", "wavenumber_cm⁻¹": 938, "shift_cm⁻¹": -8.7}], "by_method_cm⁻¹": {"r²SCAN": 947, "HSE06": 996, "PBEsol": 921, "RPBE": 916}, "methods'_range_as_%_of_their_mean": 8.5}], "light_atoms_in_r²SCAN": [{"atom": "C#2", "neighbours_Å": {"O#1": 1.16, "O#3": 1.342, "O#4": 1.403}, "principal_axes": [{"axis": "-0.87 0.21 -0.44", "force_constant_eV/Å²": 114.6, "own_wavenumber_cm⁻¹": 1612, "quartiles_cm⁻¹": [610, 2010, 2010]}, {"axis": "0.49 0.49 -0.73", "force_constant_eV/Å²": 43.9, "own_wavenumber_cm⁻¹": 998, "quartiles_cm⁻¹": [770, 1200, 1200]}, {"axis": "-0.06 0.85 0.53", "force_constant_eV/Å²": 19.7, "own_wavenumber_cm⁻¹": 669, "quartiles_cm⁻¹": [530, 690, 800]}]}, {"atom": "O#1", "neighbours_Å": {"C#2": 1.16}, "principal_axes": [{"axis": "-0.85 0.28 -0.45", "force_constant_eV/Å²": 108.1, "own_wavenumber_cm⁻¹": 1355, "quartiles_cm⁻¹": [370, 950, 2010]}, {"axis": "0.31 0.95 0.01", "force_constant_eV/Å²": 17.5, "own_wavenumber_cm⁻¹": 545, "quartiles_cm⁻¹": [310, 450, 720]}, {"axis": "0.43 -0.13 -0.89", "force_constant_eV/Å²": 10.6, "own_wavenumber_cm⁻¹": 425, "quartiles_cm⁻¹": [190, 250, 470]}]}], "bonds_by_method_Å": {"O#1–C#2": {"r²SCAN": 1.16, "HSE06": 1.157, "PBEsol": 1.17, "RPBE": 1.17}}, "host_crystal": {"primitive_cell_Å": ["-4.7596 0.0000 0.0000", "2.3798 -4.1219 0.0000", "-2.3798 1.3740 4.3321"], "supercell_matrices": {"80 sites": [[-2, -2, 0], [-2, 0, 0], [0, 0, -2]]}}, "run_times": ["r²SCAN relaxation, force constants and local modes, in VASP, in the small cell (81 atoms): 2,946 s on 16 vCPUs (Intel Xeon).", "HSE06 relaxation and displacements, in VASP, in the small cell (81 atoms): 3,198 s on 16 vCPUs (AMD EPYC).", "PBEsol relaxation and displacements, in VASP, in the small cell (81 atoms): 271 s on 16 vCPUs (AMD EPYC).", "RPBE relaxation and displacements, in VASP, in the small cell (81 atoms): 297 s on 16 vCPUs (AMD EPYC).", "r²SCAN single point at another spin, in VASP, in the small cell (81 atoms): 90 s on 16 vCPUs (AMD EPYC)."]}